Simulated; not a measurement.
{"solid": "RuB2", "about": "A crystal that was tested as a rival to conductors in their atomic layer deposition. It may be unstable, or no solid at these temperatures. It was relaxed from a database's structure, with no shaking. No other forms were searched, so this needn't be the lowest or the usual one.", "method": "Plane-wave PAW DFT, with no Hubbard U or spin–orbit coupling. rev-vdW-DF2 made the structures, and the other functionals are single points on those. Each energy had a search for lower electronic states, and is extrapolated to no smearing. optB88-vdW is close kin to rev-vdW-DF2, so their agreement shows little, and RPBE has no dispersion, which leaves layered and molecular crystals strained or unbound. Every functional's thermal terms come from rev-vdW-DF2's harmonic phonons (by phonopy), at a fixed volume, with no electronic, magnetic or configurational entropy. Melting, sublimation and other changes of phase are ignored.", "lab_check": "This sort of solid hasn't been checked against measurements here.", "formation_in_eV_an_atom": {"from": "solid Ru and α-boron", "static_energy": {"rev-vdW-DF2": -0.278, "r²SCAN+rVV10": -0.312, "optB88-vdW": -0.247, "RPBE": -0.289}, "agreement_on_that": "The methods agree on the sign, and range over 0.07 eV an atom, or 23% of their mean.", "enthalpy_at_298_K": {"rev-vdW-DF2": -0.289, "r²SCAN+rVV10": -0.323, "optB88-vdW": -0.258, "RPBE": -0.3}, "free_energy_at_200_°C": {"rev-vdW-DF2": -0.293, "r²SCAN+rVV10": -0.326, "optB88-vdW": -0.261, "RPBE": -0.304}, "free_energy_at_300_°C": {"rev-vdW-DF2": -0.294, "r²SCAN+rVV10": -0.327, "optB88-vdW": -0.263, "RPBE": -0.305}, "free_energy_at_400_°C": {"rev-vdW-DF2": -0.296, "r²SCAN+rVV10": -0.329, "optB88-vdW": -0.264, "RPBE": -0.307}}, "in_rev-vdW-DF2": {"space_group": "Pmmn (59)", "volume_in_Å³_an_atom": 8.99, "shortest_distances_in_Å": {"B–B": 1.815, "B–Ru": 2.165, "Ru–Ru": 2.865}, "structure": {"cell": {"a_Å": 2.865, "b_Å": 4.649, "c_Å": 4.048, "alpha": 90.0, "beta": 90.0, "gamma": 90.0}, "fractional_positions": "B 0.0000 0.8048 0.3629; B 0.5000 0.6952 0.6371; B 0.0000 0.1952 0.3629; B 0.5000 0.3048 0.6371; Ru 0.0000 0.0000 0.8484; Ru 0.5000 0.5000 0.1516"}, "phonons": {"atoms_in_the_supercell": 48, "highest_in_cm⁻¹_with_no_LO–TO_splitting": 817, "zero_point_energy_in_eV_an_atom": 0.086, "entropy_at_298_K_in_J/K_a_mole_of_formula_units": 40.8}}, "doubts": ["Some of these results are doubtful; see the notes after them."], "notes_on_the_results": {"doubts": ["0.4% of its modes are imaginary, down to 92i cm⁻¹, so either this structure would distort or the supercell or its k-mesh is too small. They count as 50 cm⁻¹, which makes its entropy doubtful."]}, "run_times": ["rev-vdW-DF2 relaxation of a crystal (6 atoms): 9 s on 16 vCPUs (AMD EPYC).", "rev-vdW-DF2 single point, with a search for lower electronic states (6 atoms): 12 s on 16 vCPUs (AMD EPYC).", "r²SCAN+rVV10 single point, with a search for lower electronic states (6 atoms): 18 s on 16 vCPUs (AMD EPYC).", "optB88-vdW single point, with a search for lower electronic states (6 atoms): 17 s on 16 vCPUs (AMD EPYC).", "RPBE single point, with a search for lower electronic states (6 atoms): 12 s on 16 vCPUs (AMD EPYC).", "rev-vdW-DF2 forces for phonopy's finite displacements, in the DFT code (48 atoms): 51 s on 16 vCPUs (AMD EPYC)."]}